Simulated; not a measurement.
{"series": "added HX (14.9 per nm², or 9/2 for each (1×1) cell of the unreconstructed face (a tetragonal cell, with twice the cubic one's area)), on bare tetragonal SrTiO₃(001), SrO-ended", "what_changes": "the halogen X", "about": "These values are gathered from the members' own records, and the series may have further members that aren't given here. A pair of members is compared in the methods that have both. The methods disagree on it if two put it in opposite orders, each by more than any stated margin, and it's otherwise too close to tell if one is within that margin. Signs are counted likewise. A percentage is null where the mean size is within the margin. Agreement between methods doesn't show that they're right.", "quantities": [{"quantity": "the mean energy of HX(g) → HX(surface, split or whole), in eV", "methods_and_checks": ["r²SCAN+rVV10, on the lowest structures that a search on learned potentials and DFT's relaxations found. A mean or a change counts from the starting surface. RPBE, rev-vdW-DF2 and HSE06 are single points on the r²SCAN+rVV10 structures and lattice, and of those only rev-vdW-DF2 has dispersion. The cell keeps the untreated lattice, so a modified layer can be strained. Energies have no zero-point, thermal or spin–orbit terms, and none is a barrier. These values haven't been checked against measurements."], "members": [{"member": "F", "note": "Back bonds broken in the cell: 40. Added atoms that lie beneath a neighbour, other than H on N, O or a halogen: 10. Atoms other than H, N, O, S and halogens that lie over 1.2 Å from the starting places that they best match: 5 Sr (up to 3.2 Å; 4 lifted by over 1.5 Å, and at most 2.3). Still whole: 0 of the 18 HF. New bonds among the surface's own atoms: 2 Sr–O. Formed, and still on the surface: 8 H₂O (8 bonded to an atom of the surface).", "r²SCAN+rVV10": -1.69, "RPBE": -1.32, "rev-vdW-DF2": -1.55, "HSE06": -1.5}, {"member": "Cl", "note": "Back bonds broken in the cell: 46. Added atoms that lie beneath a neighbour, other than H on N, O or a halogen: 7. Atoms other than H, N, O, S and halogens that lie over 1.2 Å from the starting places that they best match: 6 Sr (up to 6.3 Å; 6 lifted by over 1.5 Å, and at most 5.6). Still whole: 0 of the 18 HCl. New bonds among the surface's own atoms: 3 Sr–O. Formed, and still on the surface: 8 H₂O (7 bonded to an atom of the surface).", "r²SCAN+rVV10": -1.53, "RPBE": -1.19, "rev-vdW-DF2": -1.4, "HSE06": -1.41}], "agreement": {"margin": 0.03, "all methods": {"on_each_member's_sign": {"agree": 2, "disagree": 0}, "on_each_pair's_order": {"agree": 1, "disagree": 0}}, "RPBE against r²SCAN+rVV10": {"on_each_member's_sign": {"agree": 2, "disagree": 0}, "on_each_pair's_order": {"agree": 1, "disagree": 0}, "mean_difference": 0.355, "mean_absolute_difference_as_percent_of_the_mean_size": 22.0, "mean_absolute_difference_in_changes_between_members_as_percent_of_their_mean_size": 18.7}, "rev-vdW-DF2 against r²SCAN+rVV10": {"on_each_member's_sign": {"agree": 2, "disagree": 0}, "on_each_pair's_order": {"agree": 1, "disagree": 0}, "mean_difference": 0.135, "mean_absolute_difference_as_percent_of_the_mean_size": 8.4, "mean_absolute_difference_in_changes_between_members_as_percent_of_their_mean_size": 6.2}, "HSE06 against r²SCAN+rVV10": {"on_each_member's_sign": {"agree": 2, "disagree": 0}, "on_each_pair's_order": {"agree": 1, "disagree": 0}, "mean_difference": 0.155, "mean_absolute_difference_as_percent_of_the_mean_size": 9.6, "mean_absolute_difference_in_changes_between_members_as_percent_of_their_mean_size": 43.7}}}, {"quantity": "the rise of the vacuum level over the slab's inside, in eV", "methods_and_checks": ["r²SCAN+rVV10, on the lowest structures that a search on learned potentials and DFT's relaxations found. A mean or a change counts from the starting surface. RPBE, rev-vdW-DF2 and HSE06 are single points on the r²SCAN+rVV10 structures and lattice, and of those only rev-vdW-DF2 has dispersion. The cell keeps the untreated lattice, so a modified layer can be strained. Energies have no zero-point, thermal or spin–orbit terms, and none is a barrier. These values haven't been checked against measurements. A rebuilt layer's shift of levels depends on the structure that its search ended in, which all the methods share. In 76 such layers a second search moved it by a mean 22% (0.24 eV) in r²SCAN+rVV10, and by up to 2 eV, with a change of sign. It moved 78 plain overlayers' shifts by a mean 4%, and seven of those by 0.05 to 0.5 eV."], "members": [{"member": "F", "r²SCAN+rVV10": 3.1, "RPBE": 3.0, "rev-vdW-DF2": 2.95, "HSE06": 3.15}, {"member": "Cl", "r²SCAN+rVV10": 4.05, "RPBE": 3.98, "rev-vdW-DF2": 3.85, "HSE06": 4.1}], "agreement": {"margin": 0.03, "all methods": {"on_each_member's_sign": {"agree": 2, "disagree": 0}, "on_each_pair's_order": {"agree": 1, "disagree": 0}}, "RPBE against r²SCAN+rVV10": {"on_each_member's_sign": {"agree": 2, "disagree": 0}, "on_each_pair's_order": {"agree": 1, "disagree": 0}, "mean_difference": -0.085, "mean_absolute_difference_as_percent_of_the_mean_size": 2.4, "mean_absolute_difference_in_changes_between_members_as_percent_of_their_mean_size": 3.2}, "rev-vdW-DF2 against r²SCAN+rVV10": {"on_each_member's_sign": {"agree": 2, "disagree": 0}, "on_each_pair's_order": {"agree": 1, "disagree": 0}, "mean_difference": -0.175, "mean_absolute_difference_as_percent_of_the_mean_size": 4.9, "mean_absolute_difference_in_changes_between_members_as_percent_of_their_mean_size": 5.3}, "HSE06 against r²SCAN+rVV10": {"on_each_member's_sign": {"agree": 2, "disagree": 0}, "on_each_pair's_order": {"agree": 1, "disagree": 0}, "mean_difference": 0.05, "mean_absolute_difference_as_percent_of_the_mean_size": 1.4, "mean_absolute_difference_in_changes_between_members_as_percent_of_their_mean_size": 0.0}}}, {"quantity": "the energy to take off SrX₂(g), in eV", "methods_and_checks": ["r²SCAN+rVV10. Each value is one local removal from the lowest structure that a search found, with ligands from within 5 Å. What stays behind was only relaxed, so a value is an upper bound, and can jump by several eV between members with the atom that was within reach and how well its hole heals. All the methods share those structures, so their agreement doesn't make such a jump a trend in etching. None has been checked against a measurement. RPBE, rev-vdW-DF2 and HSE06 are single points on the r²SCAN+rVV10 structures and lattice, and of those only rev-vdW-DF2 has dispersion. The cell keeps the untreated lattice, so a modified layer can be strained. Energies have no zero-point, thermal or spin–orbit terms, and none is a barrier."], "members": [{"member": "F", "note": "Bonds cut: 3 Sr–O and 6 Sr–F. It had 2 of its 2 ligands, but by the net change it left 1 of those behind, and took 1 from other atoms.", "r²SCAN+rVV10": 4.7, "RPBE": 3.11, "rev-vdW-DF2": 4.3, "HSE06": 3.9}, {"member": "Cl", "note": "Bonds cut: 2 Sr–O and 5 Sr–Cl. It had 2 of its 2 ligands already.", "r²SCAN+rVV10": 4.18, "RPBE": 2.53, "rev-vdW-DF2": 3.9, "HSE06": 3.37}], "agreement": {"margin": 0.03, "all methods": {"on_each_member's_sign": {"agree": 2, "disagree": 0}, "on_each_pair's_order": {"agree": 1, "disagree": 0}}, "RPBE against r²SCAN+rVV10": {"on_each_member's_sign": {"agree": 2, "disagree": 0}, "on_each_pair's_order": {"agree": 1, "disagree": 0}, "mean_difference": -1.62, "mean_absolute_difference_as_percent_of_the_mean_size": 36.5, "mean_absolute_difference_in_changes_between_members_as_percent_of_their_mean_size": 11.5}, "rev-vdW-DF2 against r²SCAN+rVV10": {"on_each_member's_sign": {"agree": 2, "disagree": 0}, "on_each_pair's_order": {"agree": 1, "disagree": 0}, "mean_difference": -0.34, "mean_absolute_difference_as_percent_of_the_mean_size": 7.7, "mean_absolute_difference_in_changes_between_members_as_percent_of_their_mean_size": 23.1}, "HSE06 against r²SCAN+rVV10": {"on_each_member's_sign": {"agree": 2, "disagree": 0}, "on_each_pair's_order": {"agree": 1, "disagree": 0}, "mean_difference": -0.805, "mean_absolute_difference_as_percent_of_the_mean_size": 18.1, "mean_absolute_difference_in_changes_between_members_as_percent_of_their_mean_size": 1.9}}}, {"quantity": "the energy to take off TiX₄(g), in eV", "methods_and_checks": ["r²SCAN+rVV10. Each value is one local removal from the lowest structure that a search found, with ligands from within 5 Å. What stays behind was only relaxed, so a value is an upper bound, and can jump by several eV between members with the atom that was within reach and how well its hole heals. All the methods share those structures, so their agreement doesn't make such a jump a trend in etching. None has been checked against a measurement. RPBE, rev-vdW-DF2 and HSE06 are single points on the r²SCAN+rVV10 structures and lattice, and of those only rev-vdW-DF2 has dispersion. The cell keeps the untreated lattice, so a modified layer can be strained. Energies have no zero-point, thermal or spin–orbit terms, and none is a barrier."], "members": [{"member": "F", "note": "Bonds cut: 5 Ti–O, 8 Sr–F and 2 Ti–F. It had 1 of its 4 ligands, and took 3 from other atoms.", "r²SCAN+rVV10": 6.43, "RPBE": 3.18, "rev-vdW-DF2": 5.5, "HSE06": 4.92}, {"member": "Cl", "note": "Bonds cut: 5 Ti–O, 2 Ti–Cl and 5 Sr–Cl. It had 1 of its 4 ligands, and took 3 from other atoms. With the rest in its lowest known form it would be 7.00 eV in r²SCAN+rVV10.", "r²SCAN+rVV10": 7.45, "RPBE": 3.58, "rev-vdW-DF2": 6.56, "HSE06": 5.85}], "agreement": {"margin": 0.03, "all methods": {"on_each_member's_sign": {"agree": 2, "disagree": 0}, "on_each_pair's_order": {"agree": 1, "disagree": 0}}, "RPBE against r²SCAN+rVV10": {"on_each_member's_sign": {"agree": 2, "disagree": 0}, "on_each_pair's_order": {"agree": 1, "disagree": 0}, "mean_difference": -3.56, "mean_absolute_difference_as_percent_of_the_mean_size": 51.3, "mean_absolute_difference_in_changes_between_members_as_percent_of_their_mean_size": 60.8}, "rev-vdW-DF2 against r²SCAN+rVV10": {"on_each_member's_sign": {"agree": 2, "disagree": 0}, "on_each_pair's_order": {"agree": 1, "disagree": 0}, "mean_difference": -0.91, "mean_absolute_difference_as_percent_of_the_mean_size": 13.1, "mean_absolute_difference_in_changes_between_members_as_percent_of_their_mean_size": 3.9}, "HSE06 against r²SCAN+rVV10": {"on_each_member's_sign": {"agree": 2, "disagree": 0}, "on_each_pair's_order": {"agree": 1, "disagree": 0}, "mean_difference": -1.56, "mean_absolute_difference_as_percent_of_the_mean_size": 22.4, "mean_absolute_difference_in_changes_between_members_as_percent_of_their_mean_size": 8.8}}}, {"quantity": "the energy to take off H₂O(g), in eV", "methods_and_checks": ["r²SCAN+rVV10. Each value is one local removal from the lowest structure that a search found, with ligands from within 5 Å. What stays behind was only relaxed, so a value is an upper bound, and can jump by several eV between members with the atom that was within reach and how well its hole heals. All the methods share those structures, so their agreement doesn't make such a jump a trend in etching. None has been checked against a measurement. RPBE, rev-vdW-DF2 and HSE06 are single points on the r²SCAN+rVV10 structures and lattice, and of those only rev-vdW-DF2 has dispersion. The cell keeps the untreated lattice, so a modified layer can be strained. Energies have no zero-point, thermal or spin–orbit terms, and none is a barrier."], "members": [{"member": "F", "note": "Bonds cut: 2 Sr–O. It had 2 of its 2 ligands already.", "r²SCAN+rVV10": 1.05, "RPBE": 0.41, "rev-vdW-DF2": 0.89, "HSE06": 0.74}, {"member": "Cl", "note": "Bonds cut: 1 Sr–O. It had 2 of its 2 ligands already.", "r²SCAN+rVV10": 0.94, "RPBE": 0.49, "rev-vdW-DF2": 0.85, "HSE06": 0.71}], "agreement": {"margin": 0.03, "all methods": {"on_each_member's_sign": {"agree": 2, "disagree": 0}, "on_each_pair's_order": {"agree": 0, "disagree": 1}}, "RPBE against r²SCAN+rVV10": {"on_each_member's_sign": {"agree": 2, "disagree": 0}, "on_each_pair's_order": {"agree": 0, "disagree": 1}, "mean_difference": -0.545, "mean_absolute_difference_as_percent_of_the_mean_size": 54.8, "mean_absolute_difference_in_changes_between_members_as_percent_of_their_mean_size": 172.7}, "rev-vdW-DF2 against r²SCAN+rVV10": {"on_each_member's_sign": {"agree": 2, "disagree": 0}, "on_each_pair's_order": {"agree": 1, "disagree": 0}, "mean_difference": -0.125, "mean_absolute_difference_as_percent_of_the_mean_size": 12.6, "mean_absolute_difference_in_changes_between_members_as_percent_of_their_mean_size": 63.6}, "HSE06 against r²SCAN+rVV10": {"on_each_member's_sign": {"agree": 2, "disagree": 0}, "on_each_pair's_order": {"agree": 0, "disagree": 0, "too_close_to_tell": 1}, "mean_difference": -0.27, "mean_absolute_difference_as_percent_of_the_mean_size": 27.1, "mean_absolute_difference_in_changes_between_members_as_percent_of_their_mean_size": 72.7}}}]}